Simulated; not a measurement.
{"property": "ideal tensile strength", "host": "BaZrO3", "host_structure": "cubic perovskite", "load": "tension along [1 1 0]", "series": ["Ideal strengths of cubic perovskite BaZrO3", "The ideal strength of cubic perovskite crystals in tension along [1 1 0]"], "definition": "The crystal is stretched along [1 1 0], which is z, with its atoms and the other five stresses relaxed. The x axis is along [0 0 1]. The ideal strength is the first peak of the true stress against the engineering strain, along a path that keeps the cell's periodicity and the symmetry that the load leaves. It is an upper bound for a crystal with no defects, and real ones usually fail far below it.", "method": "r²SCAN, PBEsol and RPBE each relaxed the crystal and followed its own path, in VASP 6.6.1 (a patched build), in a cell of 5 atoms with 256 k-points and Gaussian smearing of 0.07 eV. All values are from plane waves to 600 eV and the PAW datasets Ba_sv_GW, Zr_sv_GW and O_GW_new. Stresses were corrected for the basis's Pulay stress. An optimiser of ours relaxed whatever the load's symmetry leaves free, until what was left should change the stress by about 1% or 0.02 GPa, though a point, even the peak, can be some 6% high where the crystal is about to give way. The highest point was then nudged, within that symmetry, and relaxed again more tightly. A fall of under 2% or 0.03 GPa isn't counted as a peak. The peak is the highest calculated point, so its strain can be off by half a step, and its stress can be about 2% low. HSE06 is a single point at r²SCAN's peak, on 54 k-points. Its stress is the slope of its energy along that path, with r²SCAN's change to the finer mesh added, so it only estimates its own peak. The runs had no spin, and at the highest stress a start from parallel moments found no lower state. r²SCAN's path was tested near its highest stress, and further back if it was unstable there. The test took the phonons by finite displacements (Phonopy), at the 4 wavevectors of a supercell of 20 atoms with 27 k-points, and long waves in every direction from the elastic constants under that stress. It misses instabilities at other wavevectors, and any that has healed by that strain. Wavevectors are in the conventional cell's reciprocal vectors. A long wave's stiffness isn't given where a phonon at Γ is imaginary. Gaps are those on the k-mesh. There is no spin–orbit coupling, zero-point motion or temperature.", "known_errors": "On the cases calculated so far, the main method missed its check against published measurements, most of them taken from abstracts or at second hand: the limit in tension should be at least the strength of the best whiskers, nanowires and sheets, and was 2.4 times that at the median of 31 axes. But it was over 10% below in 5, mostly fcc metals along [1 1 0], whose measurements are themselves doubtful. Over all, the order was right in 84% of the pairs whose measurements differ by over 30%. In a sample of cases, a finer k-mesh with less smearing moved most peaks by under 1%, but several metals' by up to 7%. Where a curve pauses, the mesh can also decide whether that pause counts as the first peak, and so change the value severalfold. Single points in a second code, our DFT code, on the same structures gave most peak stresses within 2%, and all over 1 GPa within 6%. Where PBEsol's peak was estimated in the same way as HSE06's, as a test, it missed that functional's own by 1% at the median, but by over 10% in a few cases.", "peak_stress_GPa": {"r2SCAN": 50.9, "PBEsol": 49.0, "RPBE": 42.0, "HSE06": 53.0}, "agreement": "The methods span 11 GPa, or 23% of their mean size.", "strain_at_the_peak_percent": {"r2SCAN": 42.5, "PBEsol": 40.0, "RPBE": 40.0}, "how_the_path_ends": {"r2SCAN, PBEsol and RPBE": "The stress passes through a smooth peak."}, "earlier_instability": "In r²SCAN the path becomes unstable at about 5.4% strain and 12.2 GPa, which is 24% of its highest stress, by a soft phonon at Γ. Beyond that the crystal would leave this path. It may fail there, or turn into a less symmetric form that carries more, which wasn't followed.", "peak_stress_over_modulus_under_this_load_r2SCAN": 0.211, "unstrained_crystal": {"space_group": "Pm-3m (221)", "conventional_cell_to_which_the_indices_refer": {"r2SCAN": {"a_ang": 4.205}, "PBEsol": {"a_ang": 4.182}, "RPBE": {"a_ang": 4.261}}, "modulus_under_this_load_from_the_elastic_constants_r2SCAN_GPa": 242, "the_same_from_a_parabola_through_the_path's_first_three_points_r2SCAN_GPa": 242, "structure_r2SCAN": {"cell_ang": [[0.0, 2.974, 2.974], [0.0, -2.974, 2.974], [4.205, 0.0, 0.0]], "atoms_ang": ["Ba 0.000 0.000 0.000", "Zr 2.103 0.000 2.974", "O 0.000 0.000 2.974", "O 2.103 -1.487 1.487", "O 2.103 1.487 1.487"]}}, "path_r2SCAN": {"columns": ["strain_percent", "stress_GPa", "energy_meV_per_atom", "volume_change_percent", "strain_along_x_percent", "strain_along_y_percent", "the_Ba–O_bond_that_stretches_most_ang", "gap_eV"], "rows": ["0.0 | 0.0 | 0.0 | 0.0 | 0.0 | 0.0 | 2.974 | 3.72", "1.0 | 2.38 | 1.1 | 0.5 | -0.2 | -0.3 | 3.003 | 3.66", "2.5 | 5.85 | 6.8 | 1.3 | -0.4 | -0.8 | 3.048 | 3.56", "5.0 | 11.4 | 26.4 | 2.6 | -0.8 | -1.4 | 3.122 | 3.39", "7.5 | 16.5 | 58.0 | 4.1 | -1.2 | -2.0 | 3.197 | 3.2", "10.0 | 21.3 | 100.3 | 5.6 | -1.6 | -2.5 | 3.271 | 2.97", "12.5 | 25.8 | 152.7 | 7.2 | -1.9 | -2.8 | 3.345 | 2.71", "15.0 | 29.9 | 214.1 | 8.9 | -2.3 | -3.1 | 3.42 | 2.44", "17.5 | 33.6 | 283.7 | 10.8 | -2.6 | -3.2 | 3.494 | 2.15", "20.0 | 36.9 | 360.6 | 12.7 | -2.9 | -3.3 | 3.568 | 1.87", "22.5 | 39.8 | 444.1 | 14.7 | -3.1 | -3.3 | 3.643 | 1.59", "25.0 | 42.3 | 533.3 | 16.9 | -3.4 | -3.2 | 3.717 | 1.33", "27.5 | 44.5 | 627.6 | 19.1 | -3.6 | -3.1 | 3.791 | 1.07", "30.0 | 46.4 | 726.2 | 21.4 | -3.8 | -3.0 | 3.866 | 0.83", "32.5 | 47.9 | 828.4 | 23.8 | -3.9 | -2.7 | 3.94 | 0.59", "35.0 | 49.1 | 933.7 | 26.3 | -4.0 | -2.5 | 4.015 | 0.37", "37.5 | 50.0 | 1041.4 | 28.9 | -4.2 | -2.2 | 4.089 | 0.15", "40.0 | 50.4 | 1150.9 | 31.5 | -4.2 | -1.9 | 4.163 | 0.0", "42.5 | 50.9 | 1261.4 | 34.0 | -4.3 | -1.7 | 4.238 | 0.0", "45.0 | 50.6 | 1372.6 | 36.8 | -4.3 | -1.4 | 4.312 | 0.02", "47.5 | 49.8 | 1482.6 | 39.1 | -4.4 | -1.4 | 4.386 | 0.0"]}, "tests_of_stability_r2SCAN": {"columns": ["strain_percent", "lowest_phonon", "stiffness_of_the_softest_long_wave_GPa"], "rows": ["5.0 | 1.08 THz at Γ | 79.1", "7.5 | 2.46i THz at Γ | –", "10.0 | 4.31i THz at Γ | –", "15.0 | 7.25i THz at Γ | –", "22.5 | 10.29i THz at Γ | –", "35.0 | 13.56i THz at Γ | –"]}, "path_PBEsol_strain_percent_and_stress_GPa": "0.0 0.0; 1.0 2.3; 2.5 5.65; 5.0 11.0; 7.5 16.0; 10.0 20.7; 12.5 25.1; 15.0 29.1; 17.5 32.8; 20.0 36.1; 22.5 39.0; 25.0 41.5; 27.5 43.7; 30.0 45.5; 32.5 46.9; 35.0 47.9; 37.5 48.9; 40.0 49.0; 42.5 48.5; 45.0 48.8; 47.5 48.3; 50.0 47.4", "path_RPBE_strain_percent_and_stress_GPa": "0.0 -0.01; 1.0 2.08; 2.5 5.1; 5.0 9.88; 7.5 14.3; 10.0 18.5; 12.5 22.2; 15.0 25.7; 17.5 28.8; 20.0 31.5; 22.5 33.9; 25.0 35.9; 27.5 37.7; 30.0 39.1; 32.5 40.2; 35.0 41.0; 37.5 41.5; 40.0 42.0; 42.5 41.6; 45.0 41.1", "at_the_highest_stress_r2SCAN": {"space_group": "Cmmm (65)", "stresses_xx_yy_zz_yz_xz_xy_GPa_tension_positive": [0.03, -0.08, 50.9, 0.0, 0.0, 0.0], "bonds_in_the_cell_with_their_lengths_unstrained_and_here_ang": ["2 Ba–O: 2.97 to 4.24", "4 Zr–O: 2.10 to 2.57", "8 Ba–O: 2.97 to 3.27", "2 Ba–O: 2.97 to 2.92", "2 Zr–O: 2.10 to 2.01"], "structure": {"cell_ang": [[0.0, 2.923, 4.238], [0.0, -2.923, 4.238], [4.025, 0.0, 0.0]], "atoms_ang": ["Ba 0.000 0.000 0.000", "Zr 2.013 0.000 4.238", "O 0.000 0.000 4.238", "O 2.013 -1.461 2.119", "O 2.013 1.461 2.119"]}}, "gaps_there_on_HSE06's_mesh_eV": {"HSE06": 0.4, "r2SCAN": 0.05}, "run_times": ["r²SCAN relaxation of the crystal, in VASP (5 atoms): 113 s on 16 vCPUs (AMD EPYC).", "r²SCAN relaxations along the path, in VASP (5 atoms): 824 s on 16 vCPUs (AMD EPYC).", "r²SCAN single point at the peak, and a trial of moments, in VASP (5 atoms): 137 s on 16 vCPUs (Intel Xeon).", "HSE06 single point at the peak, in VASP (5 atoms): 272 s on 32 vCPUs (Intel Xeon).", "r²SCAN single point at the peak, in VASP (5 atoms): 23 s on 16 vCPUs (Intel Xeon).", "r²SCAN phonons and stiffness of the unstrained crystal, in VASP (20 atoms): 229 s on 32 vCPUs (AMD EPYC).", "r²SCAN phonons and stiffness of the strained crystal, in VASP, 6 runs (20 atoms): 656 to 779 s each on 32 vCPUs (AMD EPYC).", "PBEsol relaxation of the crystal, in VASP (5 atoms): 33 s on 16 vCPUs (AMD EPYC).", "PBEsol relaxations along the path, in VASP (5 atoms): 364 s on 16 vCPUs (Intel Xeon).", "RPBE relaxation of the crystal, in VASP (5 atoms): 22 s on 16 vCPUs (Intel Xeon).", "RPBE relaxations along the path, in VASP (5 atoms): 313 s on 16 vCPUs (Intel Xeon)."]}